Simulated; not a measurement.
{"material": "Pm-3m Ti₃AlN(100) on Cmcm BaZnOS(010)", "family": "metals on semiconductors and insulators", "design": {"substrate": "BaZnOS", "film": "Ti3AlN", "fit": 1}, "method": "One abrupt interface between two stoichiometric slabs in vacuum, at 0 K, with the film strained to the substrate. Indices are on the axes of each space group's standard setting. Each crystal was relaxed beforehand in r²SCAN+rVV10 in VASP. The learned potential PET-MAD ranked its faces and endings, and with D3 chose the arrangement, and but for magnetic metals and some other magnets set the film's thinning and inner displacements and each slab's far face, which DFT holds as they are. r²SCAN+rVV10 in our DFT code (PAW, 480 eV, dipole correction) relaxed up to 6 Å on each side of the interface, and the same atoms of each slab alone, for up to three pairs of endings. The values are those of the pair with the highest work of separation less the cost of its two cuts, which is the potential's less what the bare slabs gain in DFT. Band edges are those of the unstrained bulk crystals in HSE06, plus any spin–orbit shift from r²SCAN in VASP, lined up by the atoms' potentials in each slab's middle, and followed to the interface along any field there.", "check_against_measurements": {"summary": "The barriers were compared with published measurements on 249 pairs, whatever face was measured and with a pair's two barriers related by its measured gap, and were 0.45 eV off for electrons and 0.53 for holes (root mean square), with the largest misses on wide gaps. Their differences between two substrates under one metal beat predicting none, though for electrons only narrowly without the gaps of over 5 eV, but those between two metals on one substrate didn't: they were 0.44 eV off against 0.38, though 70% of those measured at 0.2 eV or more had the right sign. The works were compared with those of 62 pairs, mostly from liquid drops on ceramics or glass and then raised by 28% (the median by which the solid metals' calculated surface energies exceed their liquids' measured surface tensions), and were 0.76 J/m² too high on average, most of all on nitrides, SiC and diamond, and their differences were worse than predicting none (1.04 against 0.54 J/m²). The dipole is unchecked. Where two metals' barriers were calculated to differ by 0.65 eV or more, the measured difference was typically a third of that, so a ranking of metals is the calculation's, and may not hold in real contacts. The 25 electron barriers that were calculated at 0.6 eV or less, with 1.5 eV or more for holes, were 0.5 eV too low on average. About a fifth of the library was added after this comparison: most of its magnets, ordered alloys and semimetals, every crystal of over 24 atoms, and those with Pr, Nd or a noble gas. Eleven electron barriers with those metals, seven of them Cr's, were then 0.77 eV off, or 0.43 without Cr on BN, which was 2.2 eV too low. Three more were stopped unfinished.", "properties": {"electron barrier": {"bar": "missed, with an error in a change of substrate of 0.63 eV, against a bar of 0.40 and 1.31 for predicting no change", "least_change_taken_as_resolved": "0.65 eV"}, "hole barrier": {"bar": "missed, with an error in a change of substrate of 0.80 eV, against a bar of 0.40 and 1.71 for predicting no change", "least_change_taken_as_resolved": "0.8 eV"}}, "failed": {"a barrier's change between two metals on one substrate": "an error of 0.44 eV, against a bar of 0.40 and 0.38 for predicting no change", "work of separation": "an error in a change of 1.04 J/m², against a bar of 0.45 and 0.54 for predicting no change"}}, "known_limit": "Against measurements of liquid metals on crystals with a gap, this method's works of separation did worse than predicting no change. They are those of ideal, clean faces, and can be many times the measured ones, above all on diamond, SiC and nitrides. Our DFT code often warns that a k-mesh, which is shifted off Γ, lacks the crystal's symmetry. For 107 bulk crystals with that warning, the HSE06 gaps were within 0.1 eV of VASP's. Its effect on the slabs is untested.", "warnings": ["Nothing tests how far the two crystals would react in time, or whether this interface could be grown. Other faces, endings or oxygen contents can give very different values."], "substrate": {"formula": "BaZnOS", "space_group": "Cmcm", "lattice_lengths_A": [3.932, 12.838, 6.094], "face": "(010)", "cells_in_the_ending": 1, "outer_planes_before_relaxing": "S, BaZn at 1.2 Å, O₂ at 2.5 Å", "on_the_relaxed_bare_face": "each element's outermost atom lies at a depth of 0.0 Å for S, 1.2 Å for Zn, 1.2 Å for Ba and 2.5 Å for O", "hse06_gap_eV": 3.38, "r2scan_rvv10_gap_without_spin_orbit_coupling_eV": 2.62, "spin_orbit_coupling_included": true, "bare_ionisation_energy_eV": 6.26, "bare_electron_affinity_eV": 2.89}, "film": {"formula": "Ti3AlN", "space_group": "Pm-3m", "lattice_lengths_A": [4.11, 4.11, 4.11], "face": "(100)", "cells_in_the_ending": 1, "outer_planes_before_relaxing": "TiAl, Ti₂N at 2.1 Å", "on_the_relaxed_bare_face": "each element's outermost atom lies at a depth of 0.0 Å for Ti, 0.0 Å for Al and 2.1 Å for N", "note": "The lattice lengths are the unstrained crystal's, and the bare levels the strained film's.", "bare_work_function_eV": 4.32}, "fit": "3 cells of Ti₃AlN(100) on 2 of BaZnOS(010), with [010] along [100], in 47.9 Å² and 93 atoms; the film is strained by −1.1% and −4.3% in the plane and +3.1% along its normal", "values": {"electron_barrier_eV": 0.5, "hole_barrier_eV": 2.88, "work_of_separation_J_per_m2": 1.09, "shortest_distance_across_A": 2.45, "interface_dipole_eV": 0.94}, "standard_errors": {}, "definitions": {"electron_barrier_eV": "The substrate's conduction edge less the Fermi level.", "hole_barrier_eV": "The Fermi level less the substrate's valence edge.", "work_of_separation_J_per_m2": "The energy to part the interface into two relaxed slabs, with the film still strained.", "shortest_distance_across_A": "The shortest distance between an atom of the substrate and one of the film.", "interface_dipole_eV": "How far joining raises the film's levels against the substrate's, from where a common vacuum level puts them."}, "search": ["the learned potential PET-MAD, with D3's dispersion, relaxed 32 placings of 2 pairs of endings, and has a work of separation of 1.08 J/m² for this one", "BaZnOS ends, before relaxing and in one cell of its face, in S, BaZn at 1.2 Å, O₂ at 2.5 Å", "Ti₃AlN ends, before relaxing and in one cell of its face, in TiAl, Ti₂N at 2.1 Å"], "other_endings": ["in the same DFT with Ti₃AlN ending in Ti₂N, TiAl at 2.1 Å, which ranks 0.32 J/m² behind: electron barrier 0.19 eV, hole barrier 3.19 eV, dipole +0.63 eV and work of separation 0.77 J/m², with a bare work function of 3.71 eV for Ti₃AlN and Ti–S nearest across (its joined cell's furthest atom, of N, moved 0.32 Å; less sure, for charge in r²SCAN's own bands)"], "bonding": "shortest distance across 2.45 Å (Ti–S, the film's atom first); contacts within 1.17 times their covalent radii and 0.7 Å of both atoms' shortest: Ti–S 6.3 per nm² at 2.45–2.84 Å", "structure": {"cell_A": [[3.932, 0.0, 0.0], [0.0, 12.189, 0.0], [0.0, 0.0, 44.8]], "symbols": "S Ba Zn O O Zn Ba S S Ba Zn O O Zn Ba S S Ba Zn O O Zn Ba S S Ba Zn O O Zn Ba S S Ba Zn O O Zn Ba S S Ba Zn O O Zn Ba S Ti Ti N Ti Al Ti Ti N Ti Al Ti Ti N Ti Al Ti Ti N Ti Al Ti Ti N Ti Al Ti Ti N Ti Al Ti Ti N Ti Al Ti Ti N Ti Al Ti Ti N Ti Al", "substrate_atoms": 48, "positions_from_the_learned_potential_A": [[1.96, 1.52, 7.06], [1.97, 4.57, 8.23], [3.93, 1.52, 8.23], [3.93, 3.07, 9.52], [3.93, 12.15, 9.51], [3.93, 4.57, 10.81], [1.97, 1.53, 10.86], [1.97, 4.57, 12.0], [0.0, 1.52, 13.46], [0.0, 4.57, 14.57], [1.97, 1.52, 14.68], [1.97, 3.05, 15.94], [1.97, 0.0, 15.94], [1.97, 4.57, 17.2], [3.93, 1.52, 17.31], [0.0, 4.57, 18.42], [1.97, 1.58, 19.9], [1.96, 4.57, 20.98], [3.93, 1.58, 21.11], [3.93, 3.06, 22.47], [3.93, 0.03, 22.31], [3.93, 4.57, 23.74], [1.97, 1.48, 23.72], [1.96, 4.57, 25.15], [1.96, 7.62, 7.06], [1.97, 10.66, 8.23], [3.93, 7.62, 8.23], [3.93, 9.17, 9.52], [3.93, 6.06, 9.51], [3.93, 10.66, 10.81], [1.97, 7.62, 10.86], [1.97, 10.67, 12.0], [0.0, 7.62, 13.46], [0.0, 10.67, 14.57], [1.97, 7.62, 14.68], [1.97, 9.14, 15.94], [1.97, 6.09, 15.94], [1.97, 10.67, 17.2], [3.93, 7.62, 17.31], [0.0, 10.67, 18.42], [1.97, 7.57, 19.9], [1.96, 10.67, 20.9], [0.0, 7.57, 21.11], [3.93, 9.12, 22.31], [3.93, 6.09, 22.48], [3.93, 10.67, 23.49], [1.97, 7.67, 23.72], [1.96, 10.67, 24.6], [3.92, 6.62, 37.39], [1.96, 8.65, 37.4], [1.96, 6.62, 37.74], [1.96, 6.62, 35.47], [3.92, 8.65, 35.47], [3.92, 6.62, 33.36], [1.96, 8.65, 33.36], [1.95, 6.62, 33.34], [1.96, 6.69, 31.26], [3.92, 8.68, 31.25], [3.92, 6.63, 29.18], [1.96, 8.65, 29.06], [1.96, 6.63, 29.18], [1.96, 6.41, 27.1], [3.92, 8.5, 27.01], [3.92, 2.56, 37.39], [1.96, 4.59, 37.4], [1.96, 2.56, 37.74], [1.96, 2.56, 35.47], [3.92, 4.59, 35.47], [3.92, 2.56, 33.36], [1.96, 4.59, 33.36], [1.95, 2.56, 33.34], [1.96, 2.49, 31.26], [3.92, 4.59, 31.3], [3.92, 2.54, 29.19], [1.96, 4.59, 29.31], [1.96, 2.56, 29.18], [1.96, 2.76, 27.1], [3.93, 4.59, 27.4], [3.92, 10.69, 37.39], [1.96, 0.53, 37.4], [1.96, 10.68, 37.74], [1.96, 10.68, 35.47], [3.92, 0.53, 35.47], [3.92, 10.68, 33.36], [1.96, 0.53, 33.36], [1.95, 10.68, 33.34], [1.96, 10.68, 31.21], [3.92, 0.49, 31.25], [3.92, 10.68, 29.0], [1.96, 0.53, 29.07], [1.95, 10.68, 29.1], [1.96, 10.7, 27.0], [3.92, 0.68, 27.01]], "relaxed_positions_A": [[1.96, 1.52, 7.06], [1.97, 4.57, 8.23], [3.93, 1.52, 8.23], [3.93, 3.07, 9.52], [3.93, 12.15, 9.51], [3.93, 4.57, 10.81], [1.97, 1.53, 10.86], [1.97, 4.57, 12.0], [0.0, 1.52, 13.46], [0.0, 4.57, 14.57], [1.97, 1.52, 14.68], [1.97, 3.05, 15.94], [1.97, 0.0, 15.94], [1.97, 4.57, 17.2], [3.93, 1.52, 17.31], [0.0, 4.57, 18.42], [1.96, 1.57, 19.87], [1.96, 4.57, 21.03], [3.93, 1.57, 21.09], [3.93, 3.06, 22.42], [3.93, 0.02, 22.29], [3.93, 4.58, 23.72], [1.96, 1.5, 23.71], [1.96, 4.58, 25.02], [1.96, 7.62, 7.06], [1.97, 10.66, 8.23], [3.93, 7.62, 8.23], [3.93, 9.17, 9.52], [3.93, 6.06, 9.51], [3.93, 10.66, 10.81], [1.97, 7.62, 10.86], [1.97, 10.67, 12.0], [0.0, 7.62, 13.46], [0.0, 10.67, 14.57], [1.97, 7.62, 14.68], [1.97, 9.14, 15.94], [1.97, 6.09, 15.94], [1.97, 10.67, 17.2], [3.93, 7.62, 17.31], [0.0, 10.67, 18.42], [1.96, 7.58, 19.87], [1.96, 10.67, 20.94], [-0.0, 7.58, 21.09], [3.93, 9.13, 22.29], [3.93, 6.09, 22.42], [3.93, 10.67, 23.51], [1.96, 7.65, 23.71], [1.96, 10.67, 24.62], [3.93, 6.62, 37.49], [1.96, 8.65, 37.5], [1.96, 6.62, 37.85], [1.96, 6.62, 35.57], [3.93, 8.65, 35.57], [3.92, 6.61, 33.46], [1.96, 8.65, 33.46], [1.96, 6.62, 33.45], [1.96, 6.73, 31.35], [3.93, 8.68, 31.32], [3.93, 6.68, 29.32], [1.96, 8.65, 29.17], [1.96, 6.6, 29.24], [1.96, 6.42, 27.18], [3.93, 8.5, 27.11], [3.93, 2.56, 37.49], [1.96, 4.58, 37.5], [1.96, 2.55, 37.85], [1.96, 2.55, 35.57], [3.93, 4.59, 35.57], [3.92, 2.55, 33.46], [1.96, 4.58, 33.46], [1.96, 2.55, 33.45], [1.96, 2.44, 31.35], [3.93, 4.58, 31.39], [3.93, 2.49, 29.32], [1.96, 4.58, 29.41], [1.96, 2.56, 29.24], [1.96, 2.74, 27.18], [3.93, 4.58, 27.49], [3.93, 10.68, 37.49], [1.96, 0.52, 37.5], [1.96, 10.68, 37.85], [1.96, 10.68, 35.57], [3.93, 0.52, 35.57], [3.92, 10.68, 33.46], [1.96, 0.52, 33.46], [1.96, 10.68, 33.45], [1.96, 10.68, 31.3], [3.93, 0.48, 31.32], [3.93, 10.68, 29.08], [1.96, 0.52, 29.18], [1.96, 10.68, 29.16], [1.96, 10.68, 27.07], [3.93, 0.67, 27.11]], "largest_force_eV_per_A": 0.069}, "run_times": ["structure search with the learned potential PET-MAD and D3 (93 atoms): 190 s on 16 vCPUs (AMD EPYC).", "r²SCAN+rVV10 potentials and edges of a bulk crystal in our DFT code (8 atoms): 7 s on 16 vCPUs (Intel Xeon).", "HSE06 band edges of a bulk crystal in our DFT code (8 atoms): 10 s on 16 vCPUs (AMD EPYC).", "r²SCAN+rVV10 relaxation of a slab in our DFT code, 5 runs (45 to 93 atoms): 33 to 602 s each on 16 vCPUs (Intel Xeon).", "r²SCAN+rVV10 single point of a slab in our DFT code, 5 runs (45 to 93 atoms): 17 to 375 s each on 16 vCPUs (AMD EPYC, Intel Xeon)."]}